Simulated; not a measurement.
{"formula": "Rh4Al21", "space_group": "Cmce", "property": "Bader charges", "method": {"name": "r²SCAN, with Bader's analysis of the density", "program": "our DFT code", "known_error": "In our tests on over 100 crystals, our DFT code's and VASP's mean charges of an element differed by 0.01 e in the median, and by about 0.3 e at most, in perchlorates, where our DFT code's match a calculation with all the electrons."}, "notes": ["Sites are numbered by element in the order of the structure's list, and are given only where an element's atoms differ by 0.05 e or more.", "A Bader charge is not an oxidation state: in a salt it's usually smaller, and in an alloy it also counts how the atoms share the space.", "Our own script averages the atoms' charges, and gives any maximum of the density on a bond between two like atoms of a non-metal or metalloid to those atoms.", "Electrons between the atoms, as in an electride, count as an atom's unless the density has a maximum there."], "structure": {"cell": {"a": 40.429, "b": 6.372, "c": 6.383}, "sites": [["Rh", "8d", 0.0598, 0, 0], ["Rh", "8d", 0.1803, 0, 0], ["Al", "4a", 0, 0, 0], ["Al", "8d", 0.1195, 0, 0], ["Al", "8d", 0.2412, 0, 0], ["Al", "16g", 0.0344, 0.1534, 0.3465], ["Al", "16g", 0.0849, 0.1541, 0.6543], ["Al", "16g", 0.1529, 0.1525, 0.6524], ["Al", "16g", 0.2029, 0.1536, 0.3465]], "relaxed_in": "r²SCAN", "starting_structure": "a guess, made by putting other elements into another crystal's structure, and relaxing or resizing it with learned potentials"}, "values": {"mean_charges_e": {"Rh": -4.98, "Al": 0.95}, "charges_of_unlike_sites_e": {"Rh1": -5.04, "Rh2": -4.92, "Al1": 1.55, "Al2": 1.51, "Al3": 0.32, "Al4": 0.87, "Al5": 0.94, "Al6": 0.67, "Al7": 1.2}, "mean_basin_volumes_Å3": {"Rh": 36.6, "Al": 12.6}}, "ground_state": {"method": "r²SCAN", "program": "our DFT code", "energy_above_hull_meV_per_atom": 5, "magnetic_order": "none"}, "run_times": {"this_property": ["Our DFT code, r²SCAN single point with Bader charges (50 atoms, 120 k-points): 60 s on 16 vCPUs (AMD EPYC)."]}}